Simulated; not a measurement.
{"formula": "Fr2InBr5", "space_group": "I4mm", "property": "effective masses", "method": {"name": "r²SCAN+rVV10 without spin–orbit coupling or phonons, as the bare bands' conductivity masses, averaged over each edge's carriers at 300 K", "program": "The DFT code and BoltzTraP2 26.3.1", "known_error": "In our tests against HSE06 with spin–orbit coupling, r²SCAN's mean masses were 8% off for the electrons of 12 semiconductors and 13% off for the holes of nine, which were mostly too light."}, "notes": ["A carrier's mass is the harmonic mean over directions.", "The distance to the next band is the least at one k-point, among the states within 0.1 eV of the edge.", "Spin–orbit coupling on its heavy atoms can change the masses markedly.", "The remaining notes are on the crystal's structure and ground state.", "Nearly all the compounds of Fr from which the hull is built are copies of like elements' compounds, so a missing competing phase is likelier than usual.", "The gap of a halide in r²SCAN+rVV10 is typically 25 to 35% too narrow, by our tests."], "structure": {"cell": {"a": 7.965, "c": 10.392}, "sites": [["Fr", "4b", 0, 0.5, 0], ["In", "2a", 0, 0, 0.2045], ["Br", "2a", 0, 0, 0.96], ["Br", "8c", 0.23, 0.23, 0.2548]], "relaxed_in": "r²SCAN+rVV10", "starting_structure": "a guess, made by putting other elements into another crystal's structure, with its cell estimated from like compounds, by learned potentials and a fit to DFT's volumes"}, "values": {"electron_mass_mₑ": 0.51, "electron_masses_by_direction_mₑ": {"in the ab plane": 0.45, "along c": 0.65}, "electron_density_of_states_mass_mₑ": 0.49, "effective_density_of_conduction_states_at_300_K_per_cm3": 8.7e+18, "conduction_bottom_at": "Γ", "distance_to_the_next_conduction_band_eV": 1.81, "hole_mass_mₑ": 2.8, "hole_masses_by_direction_mₑ": {"in the ab plane": 1.9, "along c": 39}, "hole_density_of_states_mass_mₑ": 4.7, "effective_density_of_valence_states_at_300_K_per_cm3": 2.6e+20, "valence_top_at": "Γ", "distance_to_the_next_valence_band_eV": 0.02}, "ground_state": {"method": "r²SCAN+rVV10", "program": "dft", "energy_above_hull_meV_per_atom": 35, "magnetic_order": "none"}, "run_times": {"this_property": ["r²SCAN+rVV10 single point with band energies, 2 runs (8 atoms, 3×3×3 k-mesh): 37 s (bands at 19 k-points) and 49 s (bands at 27 k-points) on 4 vCPUs (Intel Xeon).", "r²SCAN+rVV10 single point with band energies, 4 runs (8 atoms, 3×3×3 k-mesh): from 34 s (bands at 149 k-points) to 78 s (bands at 320 k-points) on 16 vCPUs (Intel Xeon), summing to 3.9 min.", "BoltzTraP2, band interpolation and Boltzmann transport (8 atoms, 8 bands, 416 irreducible k-points): 12 s on 4 vCPUs (AMD EPYC).", "Together these used 69 vCPU-minutes."]}}